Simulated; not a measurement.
{"material": "I-42m Zr₃GeO₈(101) on P-4m2 HgCdTe₂(100) [zincblende (110)]", "family": "junctions of semiconductors and insulators", "design": {"substrate": "HgCdTe2", "film": "Zr3GeO8", "fit": 1}, "method": "One abrupt interface between two stoichiometric slabs in vacuum, at 0 K, with the film strained to the substrate. The bulk runs that line the slabs up are on that build too, but HSE06's edges are from an earlier one, and keep the places that they have there against the middle of r²SCAN+rVV10's gap. Indices are on the axes of each space group's standard setting. Each crystal was relaxed beforehand in r²SCAN+rVV10 in VASP. The learned potential PET-MAD ranked its faces and endings, and with D3 chose the arrangement, and but for magnetic metals and some other magnets set the film's thinning and inner displacements and each slab's far face, which DFT at first holds as they are. On earlier builds of our DFT code (PAW, 480 eV, dipole correction), r²SCAN+rVV10 first relaxed up to 6 Å on each side of the interface, and the same atoms of each slab alone, for up to three pairs of endings. The reported pair is the one that then had the highest work of separation less the cost of its two cuts, which is the potential's less what the bare slabs gain in DFT. Our DFT code's own optimiser moved every atom of the film, in the joined cell and alone, and the substrate's outer layers in the joined cell. The bare substrate stayed as it was. Band edges are those of the unstrained bulk crystals in HSE06, plus any spin–orbit shift, lined up by the atoms' potentials in each slab's middle, and followed to the interface along any field there. The spin–orbit shifts of HgCdTe₂ are HSE06's own, on that build. They're how far the whole zone's edges move, against the mean potential, when the coupling is turned on. The spin–orbit shifts of Zr₃GeO₈ are from r²SCAN in VASP.", "check_against_measurements": {"summary": "The valence offsets were compared with published measurements on 103 pairs, whatever face was measured, and the conduction offsets on 40, many of them derived from measured gaps. They were 0.91 and 0.93 eV off (root mean square). Half of the valence offsets were within 0.38 eV, but 19 missed by over 1 eV, and the worst by 3.9 eV. Sorted afterwards, those with a face that is said to be made neutral by a partly filled plane, or with a warning of a field, did no better than predicting no change, and those with a gap of over 6 eV were about 1.2 eV off. The work and the dipole are unchecked. About a fifth of the library was added after this comparison: most of its magnets, ordered alloys and semimetals, every crystal of over 24 atoms, and those with Pr, Nd or a noble gas.", "properties": {"valence offset": {"bar": "missed, with a mean error in a change of 0.92 eV, against a bar of 0.35 and 1.76 for predicting no change", "least_change_taken_as_resolved": "0.95 eV"}, "conduction offset": {"bar": "missed, with a mean error in a change of 0.70 eV, against a bar of 0.35 and 1.42 for predicting no change", "least_change_taken_as_resolved": "0.95 eV"}}}, "known_limit": "Our DFT code often warns that a k-mesh, which is shifted off Γ, lacks the crystal's symmetry. For 107 bulk crystals with that warning, the HSE06 gaps were within 0.1 eV of VASP's. Its effect on the slabs is untested.", "warnings": ["Under this face, HgCdTe₂'s ordered cell has planes with unlike shares of Hg and Cd, where a random alloy's are alike. So its bare levels and the values belong to this ordering and ending, and needn't be the alloy's.", "HgCdTe₂ is a small ordered cell, which stands for a crystal whose mixed atoms are usually disordered. Its gap and band edges may differ from a random one's by a few tenths of an eV.", "Nothing tests how far the two crystals would react in time, or whether this interface could be grown. Other faces, endings or oxygen contents can give very different values."], "caution": "Some of these results are doubtful; see the notes after them.", "substrate": {"formula": "HgCdTe2", "space_group": "P-4m2", "lattice_lengths_A": [4.609, 4.609, 6.555], "face": "(100)", "cells_in_the_ending": 1, "outer_planes_before_relaxing": "CdTe, HgTe at 2.3 Å", "on_the_relaxed_bare_face": "each element's outermost atom lies at a depth of 0.0 Å for Te, 0.8 Å for Cd and 2.4 Å for Hg", "hse06_gap_eV": 0.38, "r2scan_rvv10_gap_without_spin_orbit_coupling_eV": 0.29, "spin_orbit_coupling_included": true, "bare_ionisation_energy_eV": 5.05, "bare_electron_affinity_eV": 4.67}, "film": {"formula": "Zr3GeO8", "space_group": "I-42m", "lattice_lengths_A": [5.009, 5.009, 10.454], "face": "(101)", "cells_in_the_ending": 1, "outer_planes_before_relaxing": "O, ZrO at 0.6 Å, ZrO at 1.5 Å, O at 1.8 Å (the cut goes through a plane of O₂, and leaves it partly filled, with O)", "on_the_relaxed_bare_face": "each element's outermost atom lies at a depth of 0.0 Å for O, 0.7 Å for Zr and 3.8 Å for Ge", "note": "The lattice lengths are the unstrained crystal's, and the bare levels the strained film's.", "hse06_gap_eV": 5.72, "r2scan_rvv10_gap_without_spin_orbit_coupling_eV": 4.57, "spin_orbit_coupling_included": true, "bare_ionisation_energy_eV": 7.41, "bare_electron_affinity_eV": 1.69}, "fit": "3 cells of Zr₃GeO₈(101) on 3 of HgCdTe₂(100), with [11-1] along [001], in 90.6 Å² and 204 atoms; the film is strained by +4.3% and −0.2% in the plane, and started at −1.8% along its normal", "values": {"valence_offset_eV": null, "conduction_offset_eV": null, "work_of_separation_J_per_m2": null, "shortest_distance_across_A": 2.22, "interface_dipole_eV": null, "alignment": null}, "standard_errors": {}, "definitions": {"valence_offset_eV": "The film's valence edge less the substrate's.", "conduction_offset_eV": "The film's conduction edge less the substrate's.", "work_of_separation_J_per_m2": "The energy to part the interface into two relaxed slabs, with the film still strained.", "shortest_distance_across_A": "The shortest distance between an atom of the substrate and one of the film.", "interface_dipole_eV": "How far joining raises the film's levels against the substrate's, from where a common vacuum level puts them."}, "search": ["HgCdTe₂ ends, before relaxing and in one cell of its face, in CdTe, HgTe at 2.3 Å", "Zr₃GeO₈ ends, before relaxing and in one cell of its face, in O, ZrO at 0.6 Å, ZrO at 1.5 Å, O at 1.8 Å (the cut goes through a plane of O₂, and leaves it partly filled, with O)", "HgCdTe₂'s indices are on its ordered cell's axes, and its (100) is the (110) face of its parent zincblende"], "other_endings": ["ranked 0.05 J/m² behind, while the films were nearly rigid, was the pair with Zr₃GeO₈ ending in ZrO, O at 0.3 Å, ZrO at 1.2 Å, O₂ at 1.8 Å", "ranked 0.15 J/m² behind, while the films were nearly rigid, was the pair with Zr₃GeO₈ ending in ZrO, O₂ at 0.8 Å, Ge at 1.4 Å, O₂ at 2.0 Å", "only the first pair of endings had its film freed, so the others' values aren't given"], "bonding": "shortest distance across 2.22 Å (O–Cd, the film's atom first); contacts within 1.17 times their covalent radii and 0.7 Å of both atoms' shortest: O–Cd 3.3 per nm² at 2.22–2.23 Å, Zr–Te 4.4 per nm² at 2.92–3.55 Å", "structure": {"cell_A": [[0.0, 6.555, 0.0], [-13.827, 0.0, 0.0], [0.0, 0.0, 53.76]], "symbols": "Hg Te Cd Te Hg Te Cd Te Hg Te Cd Te Hg Te Cd Te Hg Te Cd Te Hg Te Cd Te Hg Te Cd Te Hg Te Cd Te Hg Te Cd Te Hg Te Cd Te Hg Te Cd Te Hg Te Cd Te Hg Te Cd Te Hg Te Cd Te Hg Te Cd Te O Ge O O Zr O O Zr O O Zr O O Ge O O Zr O O Zr O O Zr O O Ge O O Zr O O Zr O O Zr O O Ge O O Zr O O Zr O O Zr O O Ge O O Zr O O Zr O O Zr O O Ge O O Zr O O Zr O O Zr O O Ge O O Zr O O Zr O O Zr O O Ge O O Zr O O Zr O O Zr O O Ge O O Zr O O Zr O O Zr O O Ge O O Zr O O Zr O O Zr O O Ge O O Zr O O Zr O O Zr O O Ge O O Zr O O Zr O O Zr O", "substrate_atoms": 60, "positions_from_the_learned_potential_A": [[-9.22, 6.11, 7.6], [-6.92, 4.78, 6.8], [-6.91, 3.36, 9.24], [-9.22, 1.7, 9.34], [-9.22, 0.0, 11.62], [-6.91, 4.91, 11.62], [-6.91, 3.28, 13.93], [-9.22, 1.65, 13.93], [-9.22, 0.0, 16.23], [-6.91, 4.91, 16.23], [-6.91, 3.28, 18.54], [-9.22, 1.65, 18.54], [-9.22, 0.0, 20.84], [-6.91, 4.91, 20.84], [-6.91, 3.28, 23.15], [-9.22, 1.65, 23.15], [-9.27, 6.49, 25.4], [-6.94, 4.95, 25.46], [-6.94, 3.67, 27.99], [-8.98, 1.52, 27.81], [-4.61, 6.11, 7.6], [-2.31, 4.78, 6.8], [-2.3, 3.36, 9.24], [-4.61, 1.7, 9.34], [-4.61, 0.0, 11.62], [-2.3, 4.91, 11.62], [-2.3, 3.28, 13.93], [-4.61, 1.65, 13.93], [-4.61, 0.0, 16.23], [-2.3, 4.91, 16.23], [-2.3, 3.28, 18.54], [-4.61, 1.65, 18.54], [-4.61, 0.0, 20.84], [-2.3, 4.91, 20.84], [-2.3, 3.28, 23.15], [-4.61, 1.65, 23.15], [-4.57, 6.46, 25.44], [-2.35, 4.74, 25.54], [-2.11, 3.13, 28.11], [-4.63, 2.11, 27.26], [-0.0, 6.11, 7.6], [-11.52, 4.78, 6.8], [-11.52, 3.36, 9.24], [-13.82, 1.7, 9.34], [0.0, 0.0, 11.62], [-11.52, 4.91, 11.62], [-11.52, 3.28, 13.93], [0.0, 1.65, 13.93], [0.0, 0.0, 16.23], [-11.52, 4.91, 16.23], [-11.52, 3.28, 18.54], [0.0, 1.65, 18.54], [0.0, 0.0, 20.84], [-11.52, 4.91, 20.84], [-11.52, 3.28, 23.15], [0.0, 1.65, 23.15], [-0.11, 6.29, 25.17], [-11.54, 4.78, 25.53], [-11.56, 2.55, 27.37], [-0.15, 1.21, 27.58], [-10.01, 4.88, 46.96], [-11.3, 4.27, 46.0], [-2.31, 4.73, 45.89], [-9.56, 0.78, 45.82], [-13.3, 1.31, 45.47], [-12.64, 5.16, 45.3], [-1.0, 0.01, 44.46], [-0.78, 4.21, 44.33], [-11.73, 0.77, 44.1], [-9.27, 0.07, 43.43], [-11.49, 5.55, 43.2], [-13.32, 4.85, 42.73], [-2.02, 5.04, 42.57], [-12.74, 2.12, 42.05], [-12.38, 0.45, 41.5], [-10.5, 5.15, 41.47], [-0.39, 5.55, 40.99], [-8.99, 0.68, 40.69], [-1.8, 4.45, 40.0], [-10.93, 0.03, 39.85], [-12.62, 5.18, 39.7], [-0.96, 0.22, 39.01], [-12.33, 3.36, 38.83], [-9.61, 0.59, 38.24], [-12.16, 0.83, 38.18], [-13.66, 0.05, 37.64], [-13.24, 4.97, 37.07], [-2.14, 5.3, 37.03], [-10.47, 1.33, 36.55], [-9.85, 5.19, 36.25], [-11.88, 0.22, 35.56], [-11.79, 4.54, 35.41], [-13.48, 3.14, 35.26], [-1.82, 4.72, 34.6], [-13.23, 1.31, 34.42], [-10.47, 5.07, 33.8], [-13.01, 5.31, 33.73], [-0.67, 4.49, 33.25], [-9.43, 0.6, 32.69], [-12.13, 1.06, 32.72], [-11.41, 5.79, 32.04], [-1.5, 5.38, 31.92], [-12.88, 4.58, 31.1], [-7.94, 0.0, 30.81], [-9.87, 5.47, 30.75], [-12.17, 0.4, 30.33], [-0.24, 5.9, 30.15], [-1.88, 4.89, 29.43], [-0.79, 0.51, 46.96], [-2.08, 6.46, 46.0], [-6.92, 0.36, 45.89], [-0.34, 2.96, 45.82], [-4.09, 3.49, 45.47], [-3.42, 0.79, 45.3], [-5.61, 2.19, 44.46], [-5.39, 6.39, 44.33], [-2.51, 2.96, 44.1], [-0.05, 2.26, 43.43], [-2.27, 1.18, 43.2], [-4.1, 0.48, 42.73], [-6.63, 0.67, 42.57], [-3.53, 4.3, 42.05], [-3.16, 2.64, 41.5], [-1.28, 0.78, 41.47], [-5.0, 1.18, 40.99], [-13.6, 2.86, 40.69], [-6.41, 0.08, 40.0], [-1.71, 2.21, 39.85], [-3.4, 0.81, 39.7], [-5.57, 2.4, 39.01], [-3.11, 5.54, 38.83], [-0.39, 2.77, 38.24], [-2.95, 3.02, 38.18], [-4.45, 2.24, 37.64], [-4.02, 0.6, 37.07], [-6.75, 0.93, 37.03], [-1.25, 3.51, 36.55], [-0.63, 0.82, 36.25], [-2.66, 2.41, 35.56], [-2.58, 0.17, 35.41], [-4.26, 5.33, 35.26], [-6.46, 0.31, 34.55], [-3.99, 3.52, 34.42], [-1.27, 0.73, 33.81], [-3.79, 0.88, 33.68], [-5.3, 0.08, 33.22], [-0.25, 2.86, 32.69], [-2.95, 3.21, 32.67], [-2.23, 1.36, 32.07], [-6.07, 1.03, 31.92], [-3.58, 0.11, 30.94], [-12.58, 2.28, 31.08], [-0.65, 1.18, 30.83], [-2.93, 2.55, 30.28], [-4.88, 1.41, 30.1], [-6.46, 0.37, 29.52], [-5.4, 2.7, 46.96], [-6.69, 2.09, 46.0], [-11.53, 2.54, 45.89], [-4.95, 5.15, 45.82], [-8.7, 5.68, 45.47], [-8.03, 2.97, 45.3], [-10.22, 4.38, 44.46], [-10.0, 2.02, 44.33], [-7.12, 5.14, 44.1], [-4.66, 4.44, 43.43], [-6.88, 3.36, 43.2], [-8.71, 2.66, 42.73], [-11.24, 2.86, 42.57], [-8.14, 6.49, 42.05], [-7.77, 4.82, 41.5], [-5.89, 2.97, 41.47], [-9.61, 3.37, 40.99], [-4.38, 5.05, 40.69], [-11.02, 2.26, 40.0], [-6.32, 4.4, 39.85], [-8.01, 3.0, 39.7], [-10.18, 4.59, 39.01], [-7.72, 1.17, 38.83], [-5.0, 4.96, 38.24], [-7.55, 5.2, 38.18], [-9.05, 4.42, 37.64], [-8.63, 2.78, 37.07], [-11.36, 3.12, 37.03], [-5.86, 5.7, 36.55], [-5.24, 3.01, 36.25], [-7.27, 4.59, 35.56], [-7.18, 2.36, 35.41], [-8.87, 0.96, 35.26], [-11.0, 2.54, 34.63], [-8.61, 5.68, 34.34], [-5.85, 2.89, 33.82], [-8.38, 3.06, 33.7], [-9.88, 2.21, 33.29], [-4.83, 5.01, 32.67], [-7.56, 5.29, 32.45], [-6.76, 3.41, 32.08], [-10.66, 3.06, 31.9], [-8.18, 2.26, 31.01], [-3.3, 4.45, 31.04], [-5.29, 3.38, 30.66], [-7.8, 4.62, 29.75], [-9.55, 3.54, 30.14], [-11.44, 3.07, 29.51]], "relaxed_positions_A": [[-9.22, 6.11, 7.6], [-6.92, 4.78, 6.8], [-6.91, 3.36, 9.24], [-9.22, 1.7, 9.34], [-9.22, 0.0, 11.62], [-6.91, 4.91, 11.62], [-6.91, 3.28, 13.93], [-9.22, 1.65, 13.93], [-9.22, 0.0, 16.23], [-6.91, 4.91, 16.23], [-6.91, 3.28, 18.54], [-9.22, 1.65, 18.54], [-9.22, 0.0, 20.84], [-6.91, 4.91, 20.84], [-6.91, 3.28, 23.15], [-9.22, 1.65, 23.15], [-9.29, 6.43, 25.31], [-6.93, 4.95, 25.46], [-6.94, 3.63, 27.96], [-8.93, 1.47, 27.78], [-4.61, 6.11, 7.6], [-2.31, 4.78, 6.8], [-2.3, 3.36, 9.24], [-4.61, 1.7, 9.34], [-4.61, 0.0, 11.62], [-2.3, 4.91, 11.62], [-2.3, 3.28, 13.93], [-4.61, 1.65, 13.93], [-4.61, 0.0, 16.23], [-2.3, 4.91, 16.23], [-2.3, 3.28, 18.54], [-4.61, 1.65, 18.54], [-4.61, 0.0, 20.84], [-2.3, 4.91, 20.84], [-2.3, 3.28, 23.15], [-4.61, 1.65, 23.15], [-4.55, 6.45, 25.38], [-2.33, 4.74, 25.54], [-2.09, 3.08, 28.05], [-4.62, 2.07, 27.28], [-0.0, 6.11, 7.6], [-11.52, 4.78, 6.8], [-11.52, 3.36, 9.24], [-13.82, 1.7, 9.34], [0.0, 0.0, 11.62], [-11.52, 4.91, 11.62], [-11.52, 3.28, 13.93], [0.0, 1.65, 13.93], [0.0, 0.0, 16.23], [-11.52, 4.91, 16.23], [-11.52, 3.28, 18.54], [0.0, 1.65, 18.54], [0.0, 0.0, 20.84], [-11.52, 4.91, 20.84], [-11.52, 3.28, 23.15], [0.0, 1.65, 23.15], [-0.11, 6.28, 25.13], [-11.55, 4.76, 25.57], [-11.52, 2.48, 27.36], [-0.12, 1.15, 27.61], [-9.9, 4.94, 46.9], [-11.2, 4.34, 45.95], [-2.21, 4.79, 45.85], [-9.45, 0.85, 45.79], [-13.21, 1.39, 45.43], [-12.55, 5.21, 45.24], [-0.92, 0.07, 44.42], [-0.69, 4.27, 44.3], [-11.63, 0.83, 44.06], [-9.18, 0.12, 43.4], [-11.41, 5.61, 43.15], [-13.24, 4.9, 42.7], [-1.95, 5.11, 42.53], [-12.66, 2.15, 42.03], [-12.25, 0.49, 41.5], [-10.38, 5.22, 41.43], [-0.35, 5.58, 40.96], [-8.9, 0.72, 40.67], [-1.73, 4.47, 39.94], [-10.84, 0.04, 39.8], [-12.54, 5.21, 39.73], [-0.88, 0.23, 39.01], [-12.28, 3.4, 38.8], [-9.52, 0.56, 38.22], [-12.08, 0.8, 38.16], [-13.59, 0.02, 37.63], [-13.16, 4.93, 37.11], [-2.08, 5.28, 37.04], [-10.46, 1.29, 36.53], [-9.78, 5.14, 36.21], [-11.85, 0.16, 35.56], [-11.72, 4.5, 35.39], [-13.43, 3.11, 35.32], [-1.76, 4.68, 34.62], [-13.21, 1.29, 34.41], [-10.44, 4.99, 33.78], [-12.98, 5.27, 33.73], [-0.64, 4.44, 33.26], [-9.41, 0.51, 32.69], [-12.05, 1.0, 32.75], [-11.39, 5.73, 32.02], [-1.48, 5.32, 31.94], [-12.86, 4.51, 31.09], [-7.9, -0.1, 30.8], [-9.84, 5.38, 30.74], [-12.13, 0.32, 30.37], [-0.22, 5.83, 30.14], [-1.85, 4.78, 29.47], [-0.68, 0.58, 46.9], [-1.98, 6.52, 45.95], [-6.82, 0.42, 45.84], [-0.23, 3.04, 45.79], [-3.99, 3.57, 45.43], [-3.33, 0.84, 45.24], [-5.53, 2.25, 44.41], [-5.3, 6.45, 44.3], [-2.42, 3.01, 44.06], [0.04, 2.3, 43.41], [-2.19, 1.24, 43.15], [-4.02, 0.53, 42.7], [-6.55, 0.73, 42.52], [-3.44, 4.33, 42.03], [-3.04, 2.68, 41.5], [-1.16, 0.85, 41.44], [-4.97, 1.2, 40.96], [-13.51, 2.91, 40.68], [-6.34, 0.09, 39.92], [-1.62, 2.23, 39.81], [-3.33, 0.83, 39.72], [-5.5, 2.4, 38.99], [-3.07, 5.59, 38.8], [-0.31, 2.75, 38.23], [-2.87, 2.98, 38.15], [-4.38, 2.21, 37.62], [-3.94, 0.57, 37.11], [-6.69, 0.89, 37.01], [-1.24, 3.48, 36.54], [-0.59, 0.79, 36.27], [-2.65, 2.36, 35.55], [-2.52, 0.13, 35.41], [-4.23, 5.29, 35.32], [-6.41, 0.24, 34.56], [-3.98, 3.5, 34.41], [-1.23, 0.69, 33.83], [-3.75, 0.8, 33.67], [-5.27, 0.01, 33.22], [-0.16, 2.81, 32.75], [-2.88, 3.14, 32.71], [-2.23, 1.26, 32.06], [-6.05, 0.95, 31.92], [-3.57, -0.0, 30.93], [-12.55, 2.22, 31.08], [-0.61, 1.1, 30.88], [-2.9, 2.43, 30.33], [-4.85, 1.32, 30.09], [-6.42, 0.26, 29.52], [-5.29, 2.76, 46.9], [-6.59, 2.15, 45.95], [-11.43, 2.61, 45.84], [-4.84, 5.22, 45.79], [-8.6, 5.75, 45.43], [-7.94, 3.03, 45.24], [-10.13, 4.44, 44.42], [-9.91, 2.09, 44.3], [-7.03, 5.2, 44.06], [-4.58, 4.49, 43.4], [-6.8, 3.42, 43.14], [-8.63, 2.71, 42.7], [-11.16, 2.93, 42.53], [-8.05, 6.51, 42.03], [-7.65, 4.86, 41.49], [-5.78, 3.03, 41.43], [-9.57, 3.39, 40.96], [-4.3, 5.09, 40.67], [-10.94, 2.28, 39.94], [-6.23, 4.4, 39.79], [-7.94, 3.02, 39.71], [-10.1, 4.6, 38.99], [-7.67, 1.22, 38.79], [-4.92, 4.93, 38.21], [-7.47, 5.13, 38.12], [-9.0, 4.38, 37.6], [-8.55, 2.73, 37.08], [-11.28, 3.1, 37.05], [-5.89, 5.63, 36.52], [-5.21, 2.97, 36.25], [-7.25, 4.51, 35.49], [-7.15, 2.28, 35.38], [-8.84, 0.88, 35.26], [-10.95, 2.48, 34.65], [-8.59, 5.62, 34.3], [-5.81, 2.81, 33.8], [-8.35, 2.96, 33.68], [-9.87, 2.12, 33.28], [-4.77, 4.94, 32.71], [-7.51, 5.21, 32.47], [-6.76, 3.33, 32.05], [-10.62, 2.99, 31.91], [-8.15, 2.17, 31.01], [-3.27, 4.34, 31.05], [-5.24, 3.28, 30.69], [-7.72, 4.5, 29.84], [-9.52, 3.44, 30.14], [-11.41, 2.99, 29.53]], "largest_force_eV_per_A": 0.043}, "notes_on_the_results": {"warnings": ["Alone, the slab of Zr₃GeO₈ carries a field, by which its bare levels were moved 0.27 eV.", "Zr₃GeO₈'s bare levels, and so the dipole, are those of its partly filled plane, and may be far from a real surface's. So may the line-up, where the crystals hardly bond.", "The film is thin, and has vacuum above it, so one under an electrode could keep more polarisation. Where the cell is wide enough, it may have lost its field by splitting into columns that are polarised in opposite directions, in a pattern that depends on the cell and can differ between the joined cell and the film alone. The comparison with measurements had nearly rigid films, and doesn't test a freed one.", "The pairs of endings were ranked with nearly rigid films, and another could come first if its film were freed too. The standard errors don't allow for that, or for a tie.", "The comparison with measurements had no search of the whole zone, and took every spin–orbit shift from r²SCAN, so it doesn't test how the edges of HgCdTe₂ are found here."], "why_null": "Values of valence_offset_eV, conduction_offset_eV, work_of_separation_J_per_m2, interface_dipole_eV and alignment that aren't known to be sound are left out."}, "run_times": ["structure search with the learned potential PET-MAD and D3 (204 atoms): 1,151 s on 16 vCPUs (AMD EPYC).", "r²SCAN+rVV10 potentials and edges of a bulk crystal in our DFT code, 2 runs (4 to 12 atoms): 4 to 9 s each on 16 vCPUs (AMD EPYC, Intel Xeon).", "HSE06 band edges of a bulk crystal in our DFT code, 2 runs (4 to 12 atoms): 8 to 13 s each on 16 vCPUs (AMD EPYC).", "r²SCAN+rVV10 relaxation of a slab in our DFT code, 8 runs (60 to 204 atoms): 142 to 4,264 s each on 16 vCPUs (AMD EPYC, Intel Xeon).", "r²SCAN+rVV10 single point of a slab in our DFT code, 7 runs (60 to 204 atoms): 79 to 1,394 s each on 16 vCPUs (Intel Xeon).", "r²SCAN+rVV10 single point of a slab in our DFT code, 2 runs (204 atoms): 160 to 393 s each on 32 vCPUs (AMD EPYC, Intel Xeon).", "r²SCAN+rVV10 single point of a slab in our DFT code (60 atoms): 87 s on 8 vCPUs (AMD EPYC).", "r²SCAN+rVV10 single point of a slab in our DFT code, 2 runs (144 atoms): 77 to 109 s each on 16 vCPUs (AMD EPYC).", "potentials and band edges of a bulk crystal in our DFT code, in r²SCAN+rVV10, 2 runs (4 to 12 atoms): 9 to 10 s each on 16 vCPUs (Intel Xeon).", "r²SCAN+rVV10 relaxation of a slab in our DFT code, by its own optimiser, 2 runs (144 to 204 atoms): 170 to 542 s each on 32 vCPUs (Intel Xeon).", "HSE06 band edges of HgCdTe₂, at listed points and over the zone, in our DFT code (4 atoms): 13 s on 16 vCPUs (AMD EPYC).", "HSE06 band edges of HgCdTe₂ over the zone, without and with spin–orbit coupling, each started from r²SCAN, in our DFT code (4 atoms): 36 s on 16 vCPUs (Intel Xeon).", "HSE06 band edges of Zr₃GeO₈, at listed points and over the zone, in our DFT code (12 atoms): 20 s on 16 vCPUs (AMD EPYC)."]}